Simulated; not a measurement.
{"formula": "LaY3V4O16", "space_group": "C222", "property": "infrared spectrum", "method": {"name": "r²SCAN, from the harmonic vibrations at Γ and the Born charges", "program": "dft", "known_error": "In our tests of r²SCAN on 200 measured infrared and Raman lines of 41 crystals, half of the frequencies were within 1.6% and nine in ten within 7%, soft ones worst, but no intensity was compared with a measurement."}, "notes": ["By symmetry, the optical modes are 14A, seen in Raman spectra alone; and 17B1 + 19B2 + 19B3, seen in both Raman and infrared spectra.", "Only a few kinds of bond are examined in naming a mode's motion, so it may also stretch others.", "The lines are at their harmonic, transverse frequencies. Stability away from Γ wasn't calculated. Intensities are areas, averaged over directions and for a mole of the formula as it's written. A relative one has the largest as 100, and is null where symmetry forbids the line. Brackets give the direction of the field that is absorbed. Only the main shares of the kinetic energy are given.", "The remaining notes are on the crystal's structure and ground state.", "In our tests on thirteen oxides of pentavalent V, the gap in r²SCAN was from 13% narrower than the measured one to 30% wider, and more often wider."], "caution": "Some of these results are doubtful; see the notes after them.", "structure": {"cell": {"a": 6.353, "b": 10.169, "c": 10.232}, "sites": [["La", "2a", 0, 0, 0], ["Y", "2c", 0.5, 0, 0.5], ["Y", "4k", 0.25, 0.25, 0.2549], ["V", "2b", 0, 0.5, 0], ["V", "2d", 0, 0, 0.5], ["V", "4k", 0.25, 0.25, 0.7403], ["O", "8l", 0.0745, 0.1621, 0.831], ["O", "8l", 0.0768, 0.3428, 0.6518], ["O", "8l", 0.1656, 0.4064, 0.0931], ["O", "8l", 0.1719, 0.0914, 0.4089]], "relaxed_in": "r²SCAN", "starting_structure": "a guess, made by putting other elements into another crystal's structure, and relaxing or resizing it with learned potentials"}, "values": {"infrared_active_lines": 55, "strongest_line_cm-1": 786, "its_intensity_km_per_mol": 5622, "total_intensity_km_per_mol": 23578, "highest_polar_longitudinal_frequency_cm-1": 960, "lines": [{"frequency_cm-1": 87, "symmetry": "B3 (∥ a)", "relative_intensity": 0, "raman_active": true, "kinetic_energy": "O 71%", "motion": "turns VO₄ groups"}, {"frequency_cm-1": 90, "symmetry": "B3 (∥ a)", "relative_intensity": 0, "raman_active": true, "kinetic_energy": "O 51%, La 20%, Y 16%"}, {"frequency_cm-1": 92, "symmetry": "B2 (∥ b)", "relative_intensity": 0, "raman_active": true, "kinetic_energy": "Y 48%, O 27%, V 24%"}, {"frequency_cm-1": 122, "symmetry": "B2 (∥ b)", "relative_intensity": 0, "raman_active": true, "kinetic_energy": "La 57%, O 18%"}, {"frequency_cm-1": 128, "symmetry": "B1 (∥ c)", "relative_intensity": 0, "raman_active": true, "kinetic_energy": "La 27%, V 26%, Y 25%"}, {"frequency_cm-1": 130, "symmetry": "B2 (∥ b)", "relative_intensity": 0, "raman_active": true, "kinetic_energy": "O 65%, Y 20%, V 15%"}, {"frequency_cm-1": 131, "symmetry": "B3 (∥ a)", "relative_intensity": 0, "raman_active": true, "kinetic_energy": "Y 51%, O 35%"}, {"frequency_cm-1": 145, "symmetry": "B3 (∥ a)", "relative_intensity": 0, "raman_active": true, "kinetic_energy": "Y 44%, O 38%"}, {"frequency_cm-1": 146, "symmetry": "B2 (∥ b)", "relative_intensity": 0, "raman_active": true, "kinetic_energy": "O 58%, La 19%"}, {"frequency_cm-1": 153, "symmetry": "B1 (∥ c)", "relative_intensity": 0, "raman_active": true, "kinetic_energy": "La 32%, O 32%, Y 19%"}, {"frequency_cm-1": 157, "symmetry": "B2 (∥ b)", "relative_intensity": 0, "raman_active": true, "kinetic_energy": "O 40%, Y 37%, V 22%"}, {"frequency_cm-1": 157, "symmetry": "B1 (∥ c)", "relative_intensity": 0, "raman_active": true, "kinetic_energy": "O 74%, Y 17%", "motion": "turns VO₄ groups"}, {"frequency_cm-1": 158, "symmetry": "A", "relative_intensity": null, "raman_active": true, "kinetic_energy": "O 42%, Y 42%, V 17%"}, {"frequency_cm-1": 164, "symmetry": "B3 (∥ a)", "relative_intensity": 0, "raman_active": true, "kinetic_energy": "O 61%, Y 25%"}, {"frequency_cm-1": 164, "symmetry": "B2 (∥ b)", "relative_intensity": 0, "raman_active": true, "kinetic_energy": "O 73%, Y 19%", "motion": "turns VO₄ groups"}, {"frequency_cm-1": 170, "symmetry": "B3 (∥ a)", "relative_intensity": 1, "raman_active": true, "kinetic_energy": "Y 45%, O 39%, V 16%"}, {"frequency_cm-1": 178, "symmetry": "B3 (∥ a)", "relative_intensity": 0, "raman_active": true, "kinetic_energy": "O 94%", "motion": "turns VO₄ groups"}, {"frequency_cm-1": 179, "symmetry": "B1 (∥ c)", "relative_intensity": 9, "raman_active": true, "kinetic_energy": "Y 33%, O 31%, V 26%"}, {"frequency_cm-1": 193, "symmetry": "B2 (∥ b)", "relative_intensity": 12, "raman_active": true, "kinetic_energy": "Y 43%, O 33%, V 24%"}, {"frequency_cm-1": 199, "symmetry": "A", "relative_intensity": null, "raman_active": true, "kinetic_energy": "Y 52%, O 33%"}, {"frequency_cm-1": 199, "symmetry": "B1 (∥ c)", "relative_intensity": 4, "raman_active": true, "kinetic_energy": "O 41%, Y 35%, V 20%"}, {"frequency_cm-1": 209, "symmetry": "B3 (∥ a)", "relative_intensity": 30, "raman_active": true, "kinetic_energy": "O 54%, Y 41%", "motion": "stretches Y–O"}, {"frequency_cm-1": 214, "symmetry": "B2 (∥ b)", "relative_intensity": 0, "raman_active": true, "kinetic_energy": "O 57%, Y 34%", "motion": "stretches Y–O"}, {"frequency_cm-1": 237, "symmetry": "B3 (∥ a)", "relative_intensity": 11, "raman_active": true, "kinetic_energy": "O 54%, V 20%, Y 18%", "motion": "shifts VO₄ groups"}, {"frequency_cm-1": 249, "symmetry": "B2 (∥ b)", "relative_intensity": 0, "raman_active": true, "kinetic_energy": "O 52%, V 24%, Y 21%", "motion": "stretches Y–O"}, {"frequency_cm-1": 249, "symmetry": "B1 (∥ c)", "relative_intensity": 4, "raman_active": true, "kinetic_energy": "O 71%, V 16%", "motion": "stretches Y–O"}, {"frequency_cm-1": 249, "symmetry": "B1 (∥ c)", "relative_intensity": 0, "raman_active": true, "kinetic_energy": "O 56%, V 23%, Y 19%", "motion": "stretches Y–O"}, {"frequency_cm-1": 251, "symmetry": "A", "relative_intensity": null, "raman_active": true, "kinetic_energy": "O 70%, V 28%", "motion": "stretches Y–O"}, {"frequency_cm-1": 254, "symmetry": "B3 (∥ a)", "relative_intensity": 6, "raman_active": true, "kinetic_energy": "O 70%, V 21%", "motion": "stretches Y–O"}, {"frequency_cm-1": 258, "symmetry": "B2 (∥ b)", "relative_intensity": 0, "raman_active": true, "kinetic_energy": "O 81%, V 16%", "motion": "turns VO₄ groups"}, {"frequency_cm-1": 261, "symmetry": "B1 (∥ c)", "relative_intensity": 5, "raman_active": true, "kinetic_energy": "O 84%", "motion": "stretches Y–O and La–O"}, {"frequency_cm-1": 261, "symmetry": "B2 (∥ b)", "relative_intensity": 8, "raman_active": true, "kinetic_energy": "O 78%, Y 17%", "motion": "stretches Y–O"}, {"frequency_cm-1": 265, "symmetry": "A", "relative_intensity": null, "raman_active": true, "kinetic_energy": "O 100%", "motion": "bends VO₄ groups"}, {"frequency_cm-1": 267, "symmetry": "B3 (∥ a)", "relative_intensity": 5, "raman_active": true, "kinetic_energy": "O 49%, V 27%, La 23%", "motion": "shifts VO₄ groups"}, {"frequency_cm-1": 299, "symmetry": "B1 (∥ c)", "relative_intensity": 0, "raman_active": true, "kinetic_energy": "O 99%", "motion": "bends VO₄ groups"}, {"frequency_cm-1": 308, "symmetry": "A", "relative_intensity": null, "raman_active": true, "kinetic_energy": "O 98%", "motion": "bends VO₄ groups"}, {"frequency_cm-1": 308, "symmetry": "B2 (∥ b)", "relative_intensity": 0, "raman_active": true, "kinetic_energy": "O 80%, V 20%", "motion": "bends VO₄ groups"}, {"frequency_cm-1": 308, "symmetry": "B1 (∥ c)", "relative_intensity": 0, "raman_active": true, "kinetic_energy": "O 81%, V 19%", "motion": "bends VO₄ groups"}, {"frequency_cm-1": 330, "symmetry": "B3 (∥ a)", "relative_intensity": 0, "raman_active": true, "kinetic_energy": "O 74%, V 24%", "motion": "bends VO₄ groups"}, {"frequency_cm-1": 330, "symmetry": "A", "relative_intensity": null, "raman_active": true, "kinetic_energy": "O 90%", "motion": "bends VO₄ groups"}, {"frequency_cm-1": 345, "symmetry": "A", "relative_intensity": null, "raman_active": true, "kinetic_energy": "O 100%", "motion": "bends VO₄ groups"}, {"frequency_cm-1": 345, "symmetry": "B2 (∥ b)", "relative_intensity": 0, "raman_active": true, "kinetic_energy": "O 79%, V 20%", "motion": "bends VO₄ groups"}, {"frequency_cm-1": 347, "symmetry": "B1 (∥ c)", "relative_intensity": 0, "raman_active": true, "kinetic_energy": "O 91%", "motion": "bends VO₄ groups"}, {"frequency_cm-1": 379, "symmetry": "A", "relative_intensity": null, "raman_active": true, "kinetic_energy": "O 100%", "motion": "bends VO₄ groups"}, {"frequency_cm-1": 385, "symmetry": "B1 (∥ c)", "relative_intensity": 0, "raman_active": true, "kinetic_energy": "O 88%", "motion": "bends VO₄ groups"}, {"frequency_cm-1": 385, "symmetry": "B2 (∥ b)", "relative_intensity": 0, "raman_active": true, "kinetic_energy": "O 88%", "motion": "bends VO₄ groups"}, {"frequency_cm-1": 427, "symmetry": "A", "relative_intensity": null, "raman_active": true, "kinetic_energy": "O 93%", "motion": "bends VO₄ groups"}, {"frequency_cm-1": 427, "symmetry": "B1 (∥ c)", "relative_intensity": 0, "raman_active": true, "kinetic_energy": "O 93%", "motion": "bends VO₄ groups"}, {"frequency_cm-1": 436, "symmetry": "B3 (∥ a)", "relative_intensity": 1, "raman_active": true, "kinetic_energy": "O 72%, V 26%", "motion": "bends VO₄ groups"}, {"frequency_cm-1": 454, "symmetry": "A", "relative_intensity": null, "raman_active": true, "kinetic_energy": "O 100%", "motion": "bends VO₄ groups"}, {"frequency_cm-1": 459, "symmetry": "B3 (∥ a)", "relative_intensity": 0, "raman_active": true, "kinetic_energy": "O 73%, V 24%", "motion": "bends VO₄ groups"}, {"frequency_cm-1": 478, "symmetry": "B2 (∥ b)", "relative_intensity": 0, "raman_active": true, "kinetic_energy": "O 75%, V 22%", "motion": "bends VO₄ groups"}, {"frequency_cm-1": 486, "symmetry": "B3 (∥ a)", "relative_intensity": 0, "raman_active": true, "kinetic_energy": "O 78%, V 22%", "motion": "bends VO₄ groups"}, {"frequency_cm-1": 785, "symmetry": "B2 (∥ b)", "relative_intensity": 97, "raman_active": true, "kinetic_energy": "O 67%, V 33%", "motion": "stretches V–O antisymmetrically"}, {"frequency_cm-1": 786, "symmetry": "B1 (∥ c)", "relative_intensity": 100, "raman_active": true, "kinetic_energy": "O 67%, V 33%", "motion": "stretches V–O antisymmetrically"}, {"frequency_cm-1": 803, "symmetry": "B3 (∥ a)", "relative_intensity": 0, "raman_active": true, "kinetic_energy": "O 63%, V 37%", "motion": "stretches V–O antisymmetrically"}, {"frequency_cm-1": 804, "symmetry": "B2 (∥ b)", "relative_intensity": 2, "raman_active": true, "kinetic_energy": "O 65%, V 35%", "motion": "stretches V–O antisymmetrically"}, {"frequency_cm-1": 809, "symmetry": "B3 (∥ a)", "relative_intensity": 78, "raman_active": true, "kinetic_energy": "O 62%, V 38%", "motion": "stretches V–O antisymmetrically"}, {"frequency_cm-1": 822, "symmetry": "B3 (∥ a)", "relative_intensity": 40, "raman_active": true, "kinetic_energy": "O 65%, V 35%", "motion": "stretches V–O antisymmetrically"}, {"frequency_cm-1": 826, "symmetry": "B2 (∥ b)", "relative_intensity": 0, "raman_active": true, "kinetic_energy": "O 65%, V 34%", "motion": "stretches V–O antisymmetrically"}, {"frequency_cm-1": 827, "symmetry": "B3 (∥ a)", "relative_intensity": 0, "raman_active": true, "kinetic_energy": "O 69%, V 31%", "motion": "stretches V–O antisymmetrically"}, {"frequency_cm-1": 836, "symmetry": "B1 (∥ c)", "relative_intensity": 0, "raman_active": true, "kinetic_energy": "O 69%, V 30%", "motion": "stretches V–O antisymmetrically"}, {"frequency_cm-1": 838, "symmetry": "B2 (∥ b)", "relative_intensity": 0, "raman_active": true, "kinetic_energy": "O 69%, V 30%", "motion": "stretches V–O antisymmetrically"}, {"frequency_cm-1": 875, "symmetry": "A", "relative_intensity": null, "raman_active": true, "kinetic_energy": "O 99%", "motion": "stretches V–O symmetrically"}, {"frequency_cm-1": 888, "symmetry": "A", "relative_intensity": null, "raman_active": true, "kinetic_energy": "O 99%", "motion": "stretches V–O symmetrically"}, {"frequency_cm-1": 888, "symmetry": "B1 (∥ c)", "relative_intensity": 0, "raman_active": true, "kinetic_energy": "O 88%", "motion": "stretches V–O"}, {"frequency_cm-1": 908, "symmetry": "B1 (∥ c)", "relative_intensity": 0, "raman_active": true, "kinetic_energy": "O 85%", "motion": "stretches V–O"}, {"frequency_cm-1": 909, "symmetry": "A", "relative_intensity": null, "raman_active": true, "kinetic_energy": "O 98%", "motion": "stretches V–O symmetrically"}, {"frequency_cm-1": 911, "symmetry": "A", "relative_intensity": null, "raman_active": true, "kinetic_energy": "O 78%, V 22%", "motion": "stretches V–O antisymmetrically"}]}, "ground_state": {"method": "r²SCAN", "program": "dft", "energy_above_hull_meV_per_atom": 9, "magnetic_order": "none"}, "notes_on_the_results": {"notes": ["The second strongest line, at 785 cm⁻¹, is 97% as strong as the strongest, so a small error could make them change places.", "The Born charges, as means over directions and each element's atoms, are 4.59 for La, 4.40 for Y, 3.82 for V and −2.07 for O. A line's dipole needn't follow from the mean Born charges, since their principal values run from 3.26 to 4.91 for V and from −4.01 to −0.75 for O."]}, "run_times": {"this_property": ["r²SCAN DFPT Γ-point phonons, permittivity and Born charges with their ground state (24 atoms, 32 k-points, further k-points of its own for the field's response): 44 s on 16 vCPUs (AMD EPYC)."]}}